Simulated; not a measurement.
{"material": "PtAl", "structure_type": "B20", "space_group": "P2_13 (198)", "method": "Plane-wave PAW DFT, on a perfect, fully ordered crystal. r²SCAN, PBEsol and RPBE each relaxed it at 0 K within its space group, and searched its primitive cell for a lower electronic or magnetic state. Each keeps its own lattice. The main method is r²SCAN, whose lattice and moments any further method takes, with no such search. Spin–orbit coupling is left out unless it's named. The values are thermal means at 295 K over the interpolated bands' Fermi surface, of both spins. ρλ is the resistivity times the mean free path if every state has the same path, and at equal specularity and reflection a lower one usually means that walls and grain boundaries cost less. Its mean is that of the mean conductivity. The ballistic conductance is per area of the named plane. Sheets are counted in the double-zone scheme where the space group sticks bands together. These values have no lab check of their own.", "conventional_cell_by_method": {"r²SCAN": {"a_A": 4.8796}, "PBEsol": {"a_A": 4.8685}, "RPBE": {"a_A": 4.9447}}, "primitive_cell_in_r²SCAN": {"vectors_A": [[4.8796, 0.0, 0.0], [0.0, 4.8796, 0.0], [0.0, 0.0, 4.8796]], "fractional_sites": [["Al", 0.8441, 0.8441, 0.8441], ["Al", 0.6559, 0.1559, 0.3441], ["Al", 0.3441, 0.6559, 0.1559], ["Al", 0.1559, 0.3441, 0.6559], ["Pt", 0.1548, 0.1548, 0.1548], ["Pt", 0.3452, 0.8452, 0.6548], ["Pt", 0.6548, 0.3452, 0.8452], ["Pt", 0.8452, 0.6548, 0.3452]]}, "by_method": {"r²SCAN": {"rho_lambda_1e-16_ohm_m2": 37.3, "ballistic_conductance_1e15_S_m2": {"(001)": 0.203, "(110)": 0.198, "(111)": 0.203, "mean over all planes": 0.201}, "area_of_both_spins_per_A2": 8.19, "mean_speed_1e5_m_s": 6.31, "states_per_eV_and_atom": 0.139}, "PBEsol": {"rho_lambda_1e-16_ohm_m2": 36.9, "ballistic_conductance_1e15_S_m2": {"(001)": 0.205, "(110)": 0.2, "(111)": 0.205, "mean over all planes": 0.203}, "area_of_both_spins_per_A2": 8.28, "mean_speed_1e5_m_s": 5.94, "states_per_eV_and_atom": 0.149}, "RPBE": {"rho_lambda_1e-16_ohm_m2": 33.0, "ballistic_conductance_1e15_S_m2": {"(001)": 0.229, "(110)": 0.224, "(111)": 0.23, "mean over all planes": 0.227}, "area_of_both_spins_per_A2": 9.26, "mean_speed_1e5_m_s": 5.79, "states_per_eV_and_atom": 0.183}, "r²SCAN with spin–orbit coupling": {"rho_lambda_1e-16_ohm_m2": 39.2, "ballistic_conductance_1e15_S_m2": {"(001)": 0.188, "(110)": 0.19, "(111)": 0.194, "mean over all planes": 0.191}, "area_of_both_spins_per_A2": 7.8, "mean_speed_1e5_m_s": 5.45, "states_per_eV_and_atom": 0.157}, "LAK": {"rho_lambda_1e-16_ohm_m2": 39.8, "ballistic_conductance_1e15_S_m2": {"(001)": 0.191, "(110)": 0.185, "(111)": 0.19, "mean over all planes": 0.188}, "area_of_both_spins_per_A2": 7.68, "mean_speed_1e5_m_s": 6.34, "states_per_eV_and_atom": 0.127}, "TASK": {"rho_lambda_1e-16_ohm_m2": 39.2, "ballistic_conductance_1e15_S_m2": {"(001)": 0.194, "(110)": 0.188, "(111)": 0.193, "mean over all planes": 0.191}, "area_of_both_spins_per_A2": 7.79, "mean_speed_1e5_m_s": 6.97, "states_per_eV_and_atom": 0.115}, "HSE06": {"rho_lambda_1e-16_ohm_m2": 38.9, "ballistic_conductance_1e15_S_m2": {"(001)": 0.195, "(110)": 0.189, "(111)": 0.195, "mean over all planes": 0.193}, "area_of_both_spins_per_A2": 7.86, "mean_speed_1e5_m_s": 7.01, "states_per_eV_and_atom": 0.12}}, "mean_rho_lambda": {"range_across_methods_as_percent_of_their_mean": 18.0, "over_copper's_in_the_same_functional": {"r²SCAN": 5.68, "PBEsol": 5.66, "RPBE": 4.77, "r²SCAN with spin–orbit coupling": 5.95, "LAK": 6.04, "TASK": 5.97, "HSE06": 5.91}}, "sheets_in_r²SCAN_at_0_K_with_at_least_1_percent_of_the_area": [{"copies": 2, "form": "closed, around electrons", "percent_of_the_area": 39.0, "mean_speed_1e5_m_s": 7.39}, {"copies": 6, "form": "closed, around holes", "percent_of_the_area": 60.0, "mean_speed_1e5_m_s": 6.13}], "percent_of_the_projected_states_within_0.1_eV_of_the_Fermi_level_in_r²SCAN": {"Al s": 7, "Al p": 45, "Al d": 1, "Pt s": 5, "Pt p": 5, "Pt d": 38}, "run_times": ["r²SCAN relaxation of the crystal, with a search for lower electronic states, in the DFT code (8 atoms): 69 s on 16 vCPUs (AMD EPYC).", "PBEsol relaxation of the crystal, with a search for lower electronic states, in the DFT code (8 atoms): 53 s on 32 vCPUs (Intel Xeon).", "RPBE relaxation of the crystal, with a search for lower electronic states, in the DFT code (8 atoms): 28 s on 32 vCPUs (AMD EPYC).", "r²SCAN Fermi surface, in the DFT code (8 atoms): 14 s on 16 vCPUs (AMD EPYC).", "PBEsol Fermi surface, in the DFT code (8 atoms): 8 s on 16 vCPUs (AMD EPYC).", "RPBE Fermi surface, in the DFT code (8 atoms): 7 s on 16 vCPUs (AMD EPYC).", "r²SCAN with spin–orbit coupling Fermi surface, in the DFT code (8 atoms): 29 s on 16 vCPUs (AMD EPYC).", "LAK Fermi surface, in the DFT code (8 atoms): 11 s on 16 vCPUs (AMD EPYC).", "TASK Fermi surface, in the DFT code (8 atoms): 9 s on 16 vCPUs (AMD EPYC).", "HSE06 Fermi surface, in the DFT code (8 atoms): 20 s on 16 vCPUs (AMD EPYC)."]}